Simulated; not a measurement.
{"material": "F-43m InAs(110) on P6₃/mmc SrIn₂P₂(10-10)", "family": "junctions of semiconductors and insulators", "design": {"substrate": "SrIn2P2", "film": "InAs", "fit": 1}, "method": "One abrupt interface between two stoichiometric slabs in vacuum, at 0 K, with the film strained to the substrate. Each crystal was relaxed beforehand in r²SCAN+rVV10 in VASP. The learned potential PET-MAD ranked its faces and endings, and with D3 chose the arrangement, and but for a ferromagnet set the film's thinning and inner displacements and each slab's far face, which DFT holds as they are. r²SCAN+rVV10 in our DFT code (PAW, 480 eV, dipole correction) relaxed up to 6 Å on each side of the interface, and the same atoms of each slab alone, for up to three pairs of endings. The values are those of the pair with the highest work of separation less what its two cuts cost in the potential. Band edges are those of the unstrained bulk crystals in HSE06, plus any spin–orbit shift from r²SCAN in VASP, lined up by the atoms' potentials in each slab's middle, and followed to the interface along any field there.", "check_against_measurements": {"summary": "The valence offsets were compared with published measurements on 103 pairs, whatever face was measured, and the conduction offsets on 40, many of them derived from measured gaps. They were 0.91 and 0.93 eV off (root mean square). Half of the valence offsets were within 0.38 eV, but 19 missed by over 1 eV, and the worst by 3.9 eV. Sorted afterwards, those with a face that is said to be made neutral by a partly filled plane, or with a warning of a field, did no better than predicting no change, and those with a gap of over 6 eV were about 1.2 eV off. The work and the dipole are unchecked. About a fifth of the library was added after this comparison: most of its magnets, ordered alloys and semimetals, every crystal of over 24 atoms, and those with Pr, Nd or a noble gas.", "properties": {"valence offset": {"bar": "missed, with a mean error in a change of 0.92 eV, against a bar of 0.35 and 1.76 for predicting no change", "least_change_taken_as_resolved": "0.95 eV"}, "conduction offset": {"bar": "missed, with a mean error in a change of 0.70 eV, against a bar of 0.35 and 1.42 for predicting no change", "least_change_taken_as_resolved": "0.95 eV"}}}, "known_limit": "Our DFT code often warns that a k-mesh, which is shifted off Γ, lacks the crystal's symmetry. For 107 bulk crystals with that warning, the HSE06 gaps were within 0.1 eV of VASP's. Its effect on the slabs is untested.", "warnings": ["Nothing tests whether the two crystals would react, or whether this interface could be grown. Other faces, endings or oxygen contents can give very different values."], "caution": "Some of these results are doubtful; see the notes after them.", "substrate": {"formula": "SrIn2P2", "space_group": "P6_3/mmc", "lattice_lengths_A": [4.108, 4.108, 17.88], "face": "(10-10)", "cells_in_the_ending": 1, "outer_planes_before_relaxing": "In₂, P₂ at 1.2 Å, Sr₂ at 2.4 Å", "hse06_gap_eV": 1.0, "spin_orbit_coupling_included": true, "bare_ionisation_energy_eV": 3.15, "bare_electron_affinity_eV": 2.15}, "film": {"formula": "InAs", "space_group": "F-43m", "lattice_lengths_A": [6.088, 6.088, 6.088], "face": "(110)", "cells_in_the_ending": 1, "outer_planes_before_relaxing": "InAs, InAs at 2.2 Å", "hse06_gap_eV": 0.29, "spin_orbit_coupling_included": true, "bare_ionisation_energy_eV": 5.05, "bare_electron_affinity_eV": 4.76}, "fit": "3 cells of InAs(110) on 1 of SrIn₂P₂(10-10), with [1-10] along [1-210], in 73.4 Å² and 136 atoms; the film is strained by −2.1% and −4.6% in the plane and +2.6% along its normal", "values": {"valence_offset_eV": -0.96, "conduction_offset_eV": -1.67, "work_of_separation_J_per_m2": 0.72, "shortest_distance_across_A": 2.56, "interface_dipole_eV": 0.94, "alignment": "a broken gap (type III), with the lower conduction edge in InAs and the higher valence edge in SrIn₂P₂"}, "standard_errors": {"valence_offset_eV": 0.2, "conduction_offset_eV": 0.2}, "definitions": {"valence_offset_eV": "The film's valence edge less the substrate's.", "conduction_offset_eV": "The film's conduction edge less the substrate's.", "work_of_separation_J_per_m2": "The energy to part the interface into two relaxed slabs, with the film still strained.", "shortest_distance_across_A": "The shortest distance between an atom of the substrate and one of the film.", "interface_dipole_eV": "How far joining raises the film's levels against the substrate's, from where a common vacuum level puts them.", "standard_errors": "Rough allowances for tied endings, a field in a slab or charge in r²SCAN's bands. They aren't statistical, and leave out the method's own error."}, "search": ["the learned potential PET-MAD, with D3's dispersion, relaxed 32 placings, and has a work of separation of 0.73 J/m² for this one", "SrIn₂P₂ ends, before relaxing and in one cell of its face, in In₂, P₂ at 1.2 Å, Sr₂ at 2.4 Å", "InAs ends, before relaxing and in one cell of its face, in InAs, InAs at 2.2 Å"], "other_endings": [], "bonding": "shortest distance across 2.56 Å (In–P, the film's atom first); contacts within 1.17 times their covalent radii and 0.7 Å of both atoms' shortest: In–P 2.7 per nm² at 2.56–2.77 Å, As–In 1.4 per nm² at 2.63 Å, As–Sr 2.7 per nm² at 3.15–3.17 Å", "structure": {"cell_A": [[4.108, 0.0, 0.0], [0.0, 17.88, 0.0], [0.0, 0.0, 64.0]], "symbols": "In In P P Sr Sr In In P P In In P P Sr Sr In In P P In In P P Sr Sr In In P P In In P P Sr Sr In In P P In In P P Sr Sr In In P P In In P P Sr Sr In In P P In In P P Sr Sr P P In In In As In As In As In As In As In As In As In As In As In As In As In As In As In As In As In As In As In As In As In As In As In As In As In As In As In As In As In As In As In As In As In As In As", "substrate_atoms": 70, "positions_from_the_learned_potential_A": [[0.0, 14.8, 7.43], [4.11, 12.04, 7.44], [2.05, 10.72, 8.09], [2.06, 16.11, 8.08], [4.11, 0.21, 9.32], [4.11, 8.73, 9.32], [2.05, 14.82, 10.51], [2.05, 12.02, 10.52], [2.05, 7.0, 10.46], [2.05, 1.94, 10.46], [4.11, 3.09, 11.57], [4.11, 5.86, 11.57], [4.1, 10.88, 11.64], [4.11, 15.95, 11.64], [2.05, 0.07, 12.84], [2.05, 8.86, 12.84], [4.11, 14.8, 14.03], [4.11, 12.02, 14.03], [4.11, 6.99, 14.03], [4.11, 1.95, 14.03], [2.05, 3.08, 15.22], [2.05, 5.86, 15.22], [2.05, 10.89, 15.22], [2.05, 15.93, 15.22], [0.0, 0.0, 16.4], [0.0, 8.94, 16.4], [2.05, 14.8, 17.59], [2.05, 12.02, 17.59], [2.05, 6.99, 17.59], [2.05, 1.95, 17.59], [0.0, 3.08, 18.77], [0.0, 5.86, 18.77], [0.0, 10.89, 18.77], [0.0, 15.93, 18.77], [2.05, 0.0, 19.96], [2.05, 8.94, 19.96], [4.11, 14.8, 21.14], [4.11, 12.02, 21.14], [4.11, 6.99, 21.14], [4.11, 1.95, 21.14], [2.05, 3.08, 22.33], [2.05, 5.86, 22.33], [2.05, 10.89, 22.33], [2.05, 15.93, 22.33], [0.0, 0.0, 23.52], [0.0, 8.94, 23.52], [2.05, 14.8, 24.7], [2.05, 12.02, 24.7], [2.05, 6.99, 24.7], [2.05, 1.95, 24.7], [0.0, 3.08, 25.89], [0.0, 5.86, 25.89], [0.0, 10.89, 25.89], [0.0, 15.93, 25.89], [2.05, 17.75, 27.08], [2.06, 9.09, 27.17], [4.1, 14.89, 28.39], [0.0, 12.15, 28.28], [0.0, 7.08, 28.35], [4.11, 1.8, 28.23], [2.05, 2.86, 29.32], [2.06, 5.56, 28.71], [2.05, 11.06, 29.42], [2.05, 16.01, 29.51], [4.1, 17.63, 30.88], [0.0, 9.86, 31.13], [2.06, 7.69, 31.91], [2.05, 2.13, 31.89], [0.0, 3.65, 32.27], [0.0, 6.26, 31.19], [2.05, 0.35, 55.81], [4.11, 16.88, 56.57], [4.11, 15.72, 54.18], [2.05, 14.14, 54.04], [2.05, 0.78, 51.84], [0.0, 17.08, 51.91], [4.11, 15.71, 49.68], [2.05, 14.14, 49.67], [2.05, 12.73, 47.47], [4.11, 17.12, 47.47], [4.11, 15.71, 45.26], [2.05, 14.14, 45.26], [2.05, 0.81, 43.05], [4.11, 17.12, 43.05], [4.11, 15.71, 40.84], [2.05, 14.14, 40.84], [2.05, 0.76, 38.68], [4.11, 17.09, 38.62], [0.0, 15.83, 36.32], [2.06, 14.25, 36.52], [2.06, 0.63, 34.29], [0.01, 16.94, 33.93], [2.05, 12.27, 55.81], [4.11, 10.92, 56.57], [4.11, 9.76, 54.18], [2.05, 8.18, 54.04], [2.05, 12.7, 51.84], [0.0, 11.12, 51.91], [4.11, 9.75, 49.68], [2.05, 8.18, 49.67], [2.05, 6.77, 47.47], [4.11, 11.16, 47.47], [4.11, 9.75, 45.26], [2.05, 8.18, 45.26], [2.05, 12.73, 43.05], [4.11, 11.16, 43.05], [4.11, 9.75, 40.84], [2.05, 8.18, 40.84], [2.06, 12.72, 38.68], [0.0, 11.15, 38.6], [0.0, 9.75, 36.36], [2.05, 8.18, 36.38], [2.05, 12.44, 34.73], [4.11, 11.09, 34.02], [2.05, 6.31, 55.81], [4.11, 4.96, 56.57], [4.11, 3.8, 54.18], [2.05, 2.22, 54.04], [2.05, 6.74, 51.84], [0.0, 5.16, 51.91], [4.11, 3.79, 49.68], [2.05, 2.22, 49.67], [2.05, 0.81, 47.47], [4.11, 5.2, 47.47], [4.11, 3.79, 45.26], [2.05, 2.22, 45.26], [2.05, 6.77, 43.05], [4.11, 5.2, 43.05], [4.11, 3.79, 40.84], [2.05, 2.22, 40.84], [2.05, 6.8, 38.62], [4.11, 5.23, 38.68], [4.11, 3.67, 36.62], [2.05, 2.12, 36.44], [2.05, 6.66, 34.26], [0.0, 5.07, 34.45]], "relaxed_positions_A": [[0.0, 14.8, 7.43], [4.11, 12.04, 7.44], [2.05, 10.72, 8.09], [2.06, 16.11, 8.08], [4.11, 0.21, 9.32], [4.11, 8.73, 9.32], [2.05, 14.82, 10.51], [2.05, 12.02, 10.52], [2.05, 7.0, 10.46], [2.05, 1.94, 10.46], [4.11, 3.09, 11.57], [4.11, 5.86, 11.57], [4.1, 10.88, 11.64], [4.11, 15.95, 11.64], [2.05, 0.07, 12.84], [2.05, 8.86, 12.84], [4.11, 14.8, 14.03], [4.11, 12.02, 14.03], [4.11, 6.99, 14.03], [4.11, 1.95, 14.03], [2.05, 3.08, 15.22], [2.05, 5.86, 15.22], [2.05, 10.89, 15.22], [2.05, 15.93, 15.22], [0.0, 0.0, 16.4], [0.0, 8.94, 16.4], [2.05, 14.8, 17.59], [2.05, 12.02, 17.59], [2.05, 6.99, 17.59], [2.05, 1.95, 17.59], [0.0, 3.08, 18.77], [0.0, 5.86, 18.77], [0.0, 10.89, 18.77], [0.0, 15.93, 18.77], [2.05, 0.0, 19.96], [2.05, 8.94, 19.96], [4.11, 14.8, 21.14], [4.11, 12.02, 21.14], [4.11, 6.99, 21.14], [4.11, 1.95, 21.14], [2.05, 3.08, 22.33], [2.05, 5.86, 22.33], [2.05, 10.89, 22.33], [2.05, 15.93, 22.33], [0.0, 0.0, 23.52], [0.0, 8.94, 23.52], [2.05, 14.8, 24.7], [2.05, 12.02, 24.7], [2.05, 6.99, 24.7], [2.05, 1.95, 24.7], [0.0, 3.08, 25.89], [0.0, 5.86, 25.89], [0.0, 10.89, 25.89], [0.0, 15.93, 25.89], [2.05, 17.72, 27.08], [2.05, 9.14, 27.2], [4.11, 14.9, 28.39], [0.0, 12.15, 28.26], [0.0, 7.09, 28.37], [4.11, 1.78, 28.23], [2.05, 2.81, 29.33], [2.05, 5.53, 28.74], [2.05, 11.09, 29.43], [2.05, 16.01, 29.54], [4.11, 17.64, 30.84], [0.0, 9.9, 31.1], [2.05, 7.7, 31.89], [2.05, 2.18, 31.93], [0.0, 3.71, 32.23], [0.0, 6.29, 31.12], [2.05, 0.35, 55.81], [4.11, 16.89, 56.58], [4.11, 15.72, 54.18], [2.06, 14.15, 54.04], [2.06, 0.79, 51.84], [0.0, 17.09, 51.91], [4.11, 15.71, 49.68], [2.05, 14.14, 49.68], [2.05, 12.73, 47.47], [4.11, 17.12, 47.47], [4.11, 15.71, 45.26], [2.05, 14.14, 45.26], [2.05, 0.81, 43.05], [4.11, 17.12, 43.05], [4.11, 15.71, 40.84], [2.05, 14.14, 40.84], [2.05, 0.77, 38.66], [4.11, 17.09, 38.62], [0.0, 15.84, 36.3], [2.05, 14.26, 36.51], [2.05, 0.64, 34.22], [0.0, 16.93, 33.93], [2.05, 12.28, 55.81], [4.11, 10.93, 56.58], [4.11, 9.76, 54.18], [2.06, 8.19, 54.04], [2.06, 12.71, 51.84], [0.0, 11.13, 51.91], [4.11, 9.75, 49.68], [2.05, 8.18, 49.68], [2.05, 6.77, 47.47], [4.11, 11.16, 47.47], [4.11, 9.75, 45.26], [2.05, 8.18, 45.26], [2.05, 12.73, 43.05], [4.11, 11.16, 43.05], [4.11, 9.75, 40.84], [2.05, 8.18, 40.84], [2.05, 12.73, 38.67], [0.0, 11.15, 38.6], [-0.0, 9.77, 36.35], [2.05, 8.19, 36.37], [2.05, 12.46, 34.69], [4.11, 11.09, 34.02], [2.05, 6.31, 55.81], [4.11, 4.97, 56.58], [4.11, 3.8, 54.18], [2.06, 2.23, 54.04], [2.06, 6.75, 51.84], [0.0, 5.17, 51.91], [4.11, 3.79, 49.68], [2.05, 2.22, 49.68], [2.05, 0.81, 47.47], [4.11, 5.2, 47.47], [4.11, 3.79, 45.26], [2.05, 2.22, 45.26], [2.05, 6.77, 43.05], [4.11, 5.2, 43.05], [4.11, 3.79, 40.84], [2.05, 2.22, 40.84], [2.05, 6.8, 38.61], [4.11, 5.23, 38.68], [4.11, 3.67, 36.6], [2.05, 2.12, 36.42], [2.05, 6.67, 34.22], [0.0, 5.09, 34.46]], "largest_force_eV_per_A": 0.032}, "notes_on_the_results": {"warnings": ["Alone, the slab of SrIn₂P₂ has states deep in its gap, as a face that isn't fully reconstructed does. Its bare levels, the dipole and the work may therefore be far from a real surface's.", "r²SCAN all but closes InAs's gap, so its edges are less sure.", "In r²SCAN's narrower gaps the two crystals' bands overlap, so charge that passes between them may make the offsets too small.", "The interface has rearranged, moving an atom of In in SrIn₂P₂ by 1.9 Å. The work includes that, and another search could end elsewhere."]}, "run_times": ["structure search with the learned potential PET-MAD and D3 (136 atoms): 233 s on 16 vCPUs (AMD EPYC).", "r²SCAN+rVV10 potentials and edges of a bulk crystal in our DFT code, 2 runs (2 to 10 atoms): 4 to 7 s each on 16 vCPUs (AMD EPYC, Intel Xeon).", "HSE06 band edges of a bulk crystal in our DFT code, 2 runs (2 to 10 atoms): 6 to 7 s each on 16 vCPUs (AMD EPYC).", "r²SCAN+rVV10 relaxation of a slab in our DFT code, 3 runs (66 to 136 atoms): 89 to 608 s each on 16 vCPUs (AMD EPYC).", "r²SCAN+rVV10 single point of a slab in our DFT code, 3 runs (66 to 136 atoms): 57 to 340 s each on 16 vCPUs (AMD EPYC, Intel Xeon)."]}